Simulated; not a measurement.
{"series": "Selective deposition: each precursor on a layer of benzaldehyde on bare Ru(0001)", "what_changes": "the precursor", "about": "These values are gathered from the members' own records, and the series may have further members that aren't given here. A pair of members is compared in the methods that have both. The methods disagree on it if two put it in opposite orders, each by more than any stated margin, and it's otherwise too close to tell if one is within that margin. Signs are counted likewise. A percentage is null where the mean size is within the margin. Agreement between methods doesn't show that they're right.", "quantities": [{"quantity": "the whole precursor's adsorption energy on the full layer, in eV", "methods_and_checks": ["Plane-wave PAW DFT on slabs in the DFT code. Learned potentials proposed the structures, r²SCAN+rVV10 converged them, and any other method is a single point on those. Energies have no zero-point terms. Each member has the fastest of its searched reactions, by transition-state theory at 250 °C and 10 Pa, so the sort can change along the series. A product can fall back until its by-product leaves, or until a further step uses it up, which is assumed to take a second. An H atom that splits off an arriving molecule on a metal is assumed not to return. The layer is one packing in a small periodic cell, on an ideal slab, and a missing molecule repeats in every cell. A real layer has a range of gaps, and boundaries and dirt, and can spread aside to make room. A co-reactant can also change it, as by hydrolysing a silane's remaining ligands. So these numbers don't say whether a real film grows. No barrier in a layer has been checked against a measurement. Forty cases on layers were searched again, from another seed and with twice the effort. In r²SCAN+rVV10, 76 bound states moved by 0.06 eV on average (5% of the binding), and three were lower by 0.2 to 0.9 eV. 126 reactions' tops moved by 0.15 eV (13% of their mean distance from the gas's level): 12 were lower by 0.2 to 1.3 eV, and 14 higher by 0.2 to 1.0. So the fastest rate at 250 °C moved over a hundredfold on 17 of 75 faces. Both searches share their potentials and their rules for sites, and can miss the same path. These are calculated steps on ideal slabs, and no forecast of whether or where a film grows, even where the methods agree. A rule that we built on such steps called 22 of 50 published cases of selective deposition rightly (44%), where always saying “no selectivity” gets 25."], "members": [{"member": "HfCl₄ [hafnium tetrachloride]", "r²SCAN+rVV10": -1.31, "rev-vdW-DF2": -1.03, "optB88-vdW": -1.22}, {"member": "HfCp(NMe₂)₃ [(cyclopentadienyl)tris(dimethylamido)hafnium]", "r²SCAN+rVV10": -1.02, "rev-vdW-DF2": -0.85, "optB88-vdW": -1.18}, {"member": "Ru(EtCp)₂ [bis(ethylcyclopentadienyl)ruthenium]", "r²SCAN+rVV10": -1.03, "rev-vdW-DF2": -0.89, "optB88-vdW": -1.2}, {"member": "Ru(tmm)(CO)₃ [tricarbonyl(trimethylenemethane)ruthenium]", "r²SCAN+rVV10": -0.76, "rev-vdW-DF2": -0.61, "optB88-vdW": -0.86}, {"member": "RuO₄ [ruthenium tetroxide]", "r²SCAN+rVV10": -1.98, "rev-vdW-DF2": -1.42, "optB88-vdW": -1.6}]}, {"quantity": "the energy of the fastest reaction's top on the full layer, from the reactants, in eV", "methods_and_checks": ["Plane-wave PAW DFT on slabs in the DFT code. Learned potentials proposed the structures, r²SCAN+rVV10 converged them, and any other method is a single point on those. Energies have no zero-point terms. Each member has the fastest of its searched reactions, by transition-state theory at 250 °C and 10 Pa, so the sort can change along the series. A product can fall back until its by-product leaves, or until a further step uses it up, which is assumed to take a second. An H atom that splits off an arriving molecule on a metal is assumed not to return. The layer is one packing in a small periodic cell, on an ideal slab, and a missing molecule repeats in every cell. A real layer has a range of gaps, and boundaries and dirt, and can spread aside to make room. A co-reactant can also change it, as by hydrolysing a silane's remaining ligands. So these numbers don't say whether a real film grows. No barrier in a layer has been checked against a measurement. Forty cases on layers were searched again, from another seed and with twice the effort. In r²SCAN+rVV10, 76 bound states moved by 0.06 eV on average (5% of the binding), and three were lower by 0.2 to 0.9 eV. 126 reactions' tops moved by 0.15 eV (13% of their mean distance from the gas's level): 12 were lower by 0.2 to 1.3 eV, and 14 higher by 0.2 to 1.0. So the fastest rate at 250 °C moved over a hundredfold on 17 of 75 faces. Both searches share their potentials and their rules for sites, and can miss the same path. These are calculated steps on ideal slabs, and no forecast of whether or where a film grows, even where the methods agree. A rule that we built on such steps called 22 of 50 published cases of selective deposition rightly (44%), where always saying “no selectivity” gets 25."], "members": [{"member": "HfCl₄ [hafnium tetrachloride]", "note": "[C₇H₅O]* + HfCl₄ → Cl* + [C₇H₅O]HfCl₃*, where the inhibitor's group is in square brackets.", "r²SCAN+rVV10": -0.25, "rev-vdW-DF2": 0.07, "optB88-vdW": -0.16}, {"member": "HfCp(NMe₂)₃ [(cyclopentadienyl)tris(dimethylamido)hafnium]", "note": "HfCp(NMe₂)₃ → C₁₁H₂₂HfN₃* + H*, by C–H scission. Its product has a HfC₁₁H₂₂N₃ with no bond to the face or the layer. Whether that would stay wasn't calculated.", "r²SCAN+rVV10": 0.29, "rev-vdW-DF2": 0.42, "optB88-vdW": 0.17}, {"member": "Ru(EtCp)₂ [bis(ethylcyclopentadienyl)ruthenium]", "note": "Ru(EtCp)₂ → C₁₄H₁₇Ru* + H*, by C–H scission. Somewhere on its path inhibitors have moved across the face, with no barrier calculated for that.", "r²SCAN+rVV10": 1.2, "rev-vdW-DF2": 1.3, "optB88-vdW": 1.07}, {"member": "Ru(tmm)(CO)₃ [tricarbonyl(trimethylenemethane)ruthenium]", "note": "[C₇H₅O]* + Ru(tmm)(CO)₃ → [C₇H₅O]Ru(tmm)(CO)₂* + CO, where the inhibitor's group is in square brackets.", "r²SCAN+rVV10": 1.02, "rev-vdW-DF2": 1.16, "optB88-vdW": 0.84}]}, {"quantity": "the whole precursor's adsorption energy on the layer with one molecule missing, in eV", "methods_and_checks": ["Plane-wave PAW DFT on slabs in the DFT code. Learned potentials proposed the structures, r²SCAN+rVV10 converged them, and any other method is a single point on those. Energies have no zero-point terms. Each member has the fastest of its searched reactions, by transition-state theory at 250 °C and 10 Pa, so the sort can change along the series. A product can fall back until its by-product leaves, or until a further step uses it up, which is assumed to take a second. An H atom that splits off an arriving molecule on a metal is assumed not to return. The layer is one packing in a small periodic cell, on an ideal slab, and a missing molecule repeats in every cell. A real layer has a range of gaps, and boundaries and dirt, and can spread aside to make room. A co-reactant can also change it, as by hydrolysing a silane's remaining ligands. So these numbers don't say whether a real film grows. No barrier in a layer has been checked against a measurement. Forty cases on layers were searched again, from another seed and with twice the effort. In r²SCAN+rVV10, 76 bound states moved by 0.06 eV on average (5% of the binding), and three were lower by 0.2 to 0.9 eV. 126 reactions' tops moved by 0.15 eV (13% of their mean distance from the gas's level): 12 were lower by 0.2 to 1.3 eV, and 14 higher by 0.2 to 1.0. So the fastest rate at 250 °C moved over a hundredfold on 17 of 75 faces. Both searches share their potentials and their rules for sites, and can miss the same path. These are calculated steps on ideal slabs, and no forecast of whether or where a film grows, even where the methods agree. A rule that we built on such steps called 22 of 50 published cases of selective deposition rightly (44%), where always saying “no selectivity” gets 25."], "members": [{"member": "HfCl₄ [hafnium tetrachloride]", "r²SCAN+rVV10": -1.63, "rev-vdW-DF2": -1.28, "optB88-vdW": -1.45}, {"member": "HfCp(NMe₂)₃ [(cyclopentadienyl)tris(dimethylamido)hafnium]", "r²SCAN+rVV10": -1.2, "rev-vdW-DF2": -0.98, "optB88-vdW": -1.28}, {"member": "Ru(EtCp)₂ [bis(ethylcyclopentadienyl)ruthenium]", "r²SCAN+rVV10": -1.23, "rev-vdW-DF2": -1.04, "optB88-vdW": -1.34}, {"member": "Ru(tmm)(CO)₃ [tricarbonyl(trimethylenemethane)ruthenium]", "note": "It binds more strongly beyond a barrier to its entry.", "r²SCAN+rVV10": -0.81, "rev-vdW-DF2": -0.65, "optB88-vdW": -0.87}, {"member": "RuO₄ [ruthenium tetroxide]", "r²SCAN+rVV10": -4.51, "rev-vdW-DF2": -3.82, "optB88-vdW": -3.93}]}, {"quantity": "the energy of the fastest reaction's top on the layer with one molecule missing, from the reactants, in eV", "methods_and_checks": ["Plane-wave PAW DFT on slabs in the DFT code. Learned potentials proposed the structures, r²SCAN+rVV10 converged them, and any other method is a single point on those. Energies have no zero-point terms. Each member has the fastest of its searched reactions, by transition-state theory at 250 °C and 10 Pa, so the sort can change along the series. A product can fall back until its by-product leaves, or until a further step uses it up, which is assumed to take a second. An H atom that splits off an arriving molecule on a metal is assumed not to return. The layer is one packing in a small periodic cell, on an ideal slab, and a missing molecule repeats in every cell. A real layer has a range of gaps, and boundaries and dirt, and can spread aside to make room. A co-reactant can also change it, as by hydrolysing a silane's remaining ligands. So these numbers don't say whether a real film grows. No barrier in a layer has been checked against a measurement. Forty cases on layers were searched again, from another seed and with twice the effort. In r²SCAN+rVV10, 76 bound states moved by 0.06 eV on average (5% of the binding), and three were lower by 0.2 to 0.9 eV. 126 reactions' tops moved by 0.15 eV (13% of their mean distance from the gas's level): 12 were lower by 0.2 to 1.3 eV, and 14 higher by 0.2 to 1.0. So the fastest rate at 250 °C moved over a hundredfold on 17 of 75 faces. Both searches share their potentials and their rules for sites, and can miss the same path. These are calculated steps on ideal slabs, and no forecast of whether or where a film grows, even where the methods agree. A rule that we built on such steps called 22 of 50 published cases of selective deposition rightly (44%), where always saying “no selectivity” gets 25."], "members": [{"member": "HfCl₄ [hafnium tetrachloride]", "note": "HfCl₄ → HfCl₃* + Cl*. Somewhere on its path inhibitors have moved across the face, with no barrier calculated for that. Somewhere on its path other bonds changed too, or an inhibitor was pushed up.", "r²SCAN+rVV10": -0.72, "rev-vdW-DF2": -0.49, "optB88-vdW": -0.75}, {"member": "HfCp(NMe₂)₃ [(cyclopentadienyl)tris(dimethylamido)hafnium]", "note": "HfCp(NMe₂)₃ → C₁₁H₂₂HfN₃* + H*, by C–H scission.", "r²SCAN+rVV10": -0.51, "rev-vdW-DF2": -0.25, "optB88-vdW": -0.42}, {"member": "Ru(EtCp)₂ [bis(ethylcyclopentadienyl)ruthenium]", "note": "Ru(EtCp)₂ → C₁₄H₁₇Ru* + H*, by C–H scission.", "r²SCAN+rVV10": -0.58, "rev-vdW-DF2": -0.24, "optB88-vdW": -0.34}, {"member": "Ru(tmm)(CO)₃ [tricarbonyl(trimethylenemethane)ruthenium]", "note": "Ru(tmm)(CO)₃ → C₇H₅O₃Ru* + H*, by C–H scission.", "r²SCAN+rVV10": -0.33, "rev-vdW-DF2": -0.04, "optB88-vdW": -0.03}, {"member": "RuO₄ [ruthenium tetroxide]", "note": "RuO₄ → its products* (Ru–O parted). It's taken to have no barrier, which DFT didn't test."}]}]}